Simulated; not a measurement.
{"material": "Fm-3m BaTe(100) on P3₁21 GeO₂(10-11)", "family": "junctions of semiconductors and insulators", "design": {"substrate": "GeO2 P3_121", "film": "BaTe", "fit": 1}, "method": "One abrupt interface between two stoichiometric slabs in vacuum, at 0 K, with the film strained to the substrate. Indices are on the axes of each space group's standard setting. Each crystal was relaxed beforehand in r²SCAN+rVV10 in VASP. The learned potential PET-MAD ranked its faces and endings, and with D3 chose the arrangement, and but for magnetic metals and some other magnets set the film's thinning and inner displacements and each slab's far face, which DFT holds as they are. r²SCAN+rVV10 in our DFT code (PAW, 480 eV, dipole correction) relaxed up to 6 Å on each side of the interface, and the same atoms of each slab alone, for up to three pairs of endings. The values are those of the pair with the highest work of separation less the cost of its two cuts, which is the potential's less what the bare slabs gain in DFT. That pair's bare substrate is then looked up in a table, made once beforehand, of the slabs that this library's calculations relaxed for the same cut of that face. The lowest in the same cell and on the same k-mesh is taken, unless one on another mesh, or in a smaller cell that tiles this one, is clearly lower. Any with more paired anions is passed over. The table's slab is run as it stands, in this cell and on this k-mesh, and here it's 0.22 J/m² lower than the search's own. So the work of separation, the substrate's bare levels and the dipole are that slab's. The bare film is the search's own, and may not be its lowest. The field that carries the joined cell's band edges to the interface is still fitted with the search's own slab. Band edges are those of the unstrained bulk crystals in HSE06, plus any spin–orbit shift, lined up by the atoms' potentials in each slab's middle, and followed to the interface along any field there. The spin–orbit shifts of GeO₂ and BaTe are from r²SCAN in VASP. A bare slab's levels follow its field only until a band edge reaches the Fermi level, but the dipole follows it all the way, as the joined cell's levels do.", "check_against_measurements": {"summary": "The valence offsets were compared with published measurements on 103 pairs, whatever face was measured, and the conduction offsets on 40, many of them derived from measured gaps. They were 0.91 and 0.93 eV off (root mean square). Half of the valence offsets were within 0.38 eV, but 19 missed by over 1 eV, and the worst by 3.9 eV. Sorted afterwards, those with a face that is said to be made neutral by a partly filled plane, or with a warning of a field, did no better than predicting no change, and those with a gap of over 6 eV were about 1.2 eV off. The work and the dipole are unchecked. About a fifth of the library was added after this comparison: most of its magnets, ordered alloys and semimetals, every crystal of over 24 atoms, and those with Pr, Nd or a noble gas.", "properties": {"valence offset": {"bar": "missed, with a mean error in a change of 0.92 eV, against a bar of 0.35 and 1.76 for predicting no change", "least_change_taken_as_resolved": "0.95 eV"}, "conduction offset": {"bar": "missed, with a mean error in a change of 0.70 eV, against a bar of 0.35 and 1.42 for predicting no change", "least_change_taken_as_resolved": "0.95 eV"}}}, "known_limit": "Our DFT code often warns that a k-mesh, which is shifted off Γ, lacks the crystal's symmetry. For 107 bulk crystals with that warning, the HSE06 gaps were within 0.1 eV of VASP's. Its effect on the slabs is untested.", "warnings": ["Nothing tests how far the two crystals would react in time, or whether this interface could be grown. Other faces, endings or oxygen contents can give very different values."], "caution": "Some of these results are doubtful; see the notes after them.", "substrate": {"formula": "GeO2", "space_group": "P3_121", "lattice_lengths_A": [4.927, 4.927, 5.651], "face": "(10-11)", "cells_in_the_ending": 1, "outer_planes_before_relaxing": "O, GeO at 0.9 Å, GeO₂ at 1.3 Å, GeO at 1.8 Å", "on_the_relaxed_bare_face": "each element's outermost atom lies at a depth of 0.0 Å for O and 1.1 Å for Ge", "hse06_gap_eV": 5.43, "r2scan_rvv10_gap_without_spin_orbit_coupling_eV": 4.14, "spin_orbit_coupling_included": true, "bare_ionisation_energy_eV": 9.5, "bare_electron_affinity_eV": 4.06}, "film": {"formula": "BaTe", "space_group": "Fm-3m", "lattice_lengths_A": [7.02, 7.02, 7.02], "face": "(100)", "cells_in_the_ending": 1, "outer_planes_before_relaxing": "BaTe, BaTe at 3.5 Å", "on_the_relaxed_bare_face": "each element's outermost atom lies at a depth of 0.0 Å for Te and 0.1 Å for Ba", "note": "The lattice lengths are the unstrained crystal's, and the bare levels the strained film's.", "hse06_gap_eV": 2.04, "r2scan_rvv10_gap_without_spin_orbit_coupling_eV": 1.92, "spin_orbit_coupling_included": true, "bare_ionisation_energy_eV": 4.46, "bare_electron_affinity_eV": 2.42}, "fit": "3 cells of BaTe(100) on 2 of GeO₂(10-11), with [011] along [1-210], in 69.8 Å² and 144 atoms; the film is strained by −0.7% and −4.9% in the plane and +0.8% along its normal", "values": {"valence_offset_eV": 3.52, "conduction_offset_eV": 0.14, "work_of_separation_J_per_m2": 0.58, "shortest_distance_across_A": 2.36, "interface_dipole_eV": -1.54, "alignment": "between types I and II, as the two conduction edges are nearly level"}, "standard_errors": {}, "definitions": {"valence_offset_eV": "The film's valence edge less the substrate's.", "conduction_offset_eV": "The film's conduction edge less the substrate's.", "work_of_separation_J_per_m2": "The energy to part the interface into two relaxed slabs, with the film still strained.", "shortest_distance_across_A": "The shortest distance between an atom of the substrate and one of the film.", "interface_dipole_eV": "How far joining raises the film's levels against the substrate's, from where a common vacuum level puts them."}, "search": ["the learned potential PET-MAD, with D3's dispersion, relaxed 32 placings, and has a work of separation of 1.17 J/m² for this one, against its own bare slabs", "GeO₂ ends, before relaxing and in one cell of its face, in O, GeO at 0.9 Å, GeO₂ at 1.3 Å, GeO at 1.8 Å", "BaTe ends, before relaxing and in one cell of its face, in BaTe, BaTe at 3.5 Å"], "other_endings": [], "bonding": "shortest distance across 2.36 Å (Ba–O, the film's atom first); contacts within 1.17 times their covalent radii and 0.7 Å of both atoms' shortest: Ba–O 8.6 per nm² at 2.36–3.19 Å, Te–Ge 2.9 per nm² at 2.56–2.58 Å", "structure": {"cell_A": [[4.927, 0.0, 0.0], [0.0, 14.162, 0.0], [0.0, 0.0, 53.76]], "symbols": "O O Ge O Ge O Ge O O O O Ge O Ge O Ge O O O O Ge O Ge O Ge O O O O Ge O Ge O Ge O O O O Ge O Ge O Ge O O O O Ge O Ge O Ge O O O O Ge O Ge O Ge O O O O Ge O Ge O Ge O O O O Ge O Ge O Ge O O O O Ge O Ge O Ge O O O O Ge O Ge O Ge O O O O Ge O Ge O Ge O O Ba Te Ba Te Ba Te Ba Te Ba Te Ba Te Ba Te Ba Te Ba Te Ba Te Ba Te Ba Te Ba Te Ba Te Ba Te Ba Te Ba Te Ba Te", "substrate_atoms": 108, "positions_from_the_learned_potential_A": [[1.52, 1.93, 6.83], [4.48, 4.03, 7.54], [3.96, 14.14, 8.93], [2.32, 5.78, 8.13], [0.6, 2.66, 7.98], [4.75, 6.81, 8.68], [3.93, 5.26, 8.58], [4.39, 1.62, 8.99], [1.4, 3.35, 9.47], [3.9, 4.8, 10.29], [1.8, 6.72, 10.89], [1.16, 2.75, 11.06], [2.0, 1.22, 11.36], [2.81, 5.28, 11.52], [4.5, 2.46, 11.75], [3.62, 1.0, 11.95], [1.73, 4.05, 12.09], [3.76, 5.78, 12.88], [3.76, 0.46, 13.59], [1.73, 2.19, 14.38], [3.56, 5.3, 14.55], [4.37, 3.77, 14.84], [2.73, 0.87, 14.94], [1.91, 5.05, 15.04], [1.1, 3.52, 15.32], [4.19, 6.62, 15.5], [3.76, 1.27, 16.29], [1.3, 3.04, 17.0], [4.19, 4.77, 17.78], [3.56, 0.79, 17.96], [1.91, 6.34, 18.25], [0.26, 3.44, 18.34], [1.91, 0.54, 18.44], [3.56, 6.09, 18.73], [4.19, 2.12, 18.9], [1.3, 3.85, 19.69], [3.76, 5.61, 20.4], [4.28, 0.28, 21.55], [1.12, 3.34, 21.36], [1.94, 1.85, 21.79], [2.69, 6.01, 21.7], [4.4, 3.13, 21.85], [3.59, 1.67, 22.34], [1.75, 4.67, 22.31], [3.73, 6.42, 23.04], [3.7, 1.51, 24.08], [1.44, 2.99, 25.2], [3.38, 5.99, 24.67], [4.14, 4.49, 25.2], [2.7, 1.8, 25.48], [1.71, 5.82, 25.13], [0.84, 4.47, 25.87], [1.85, 0.24, 25.71], [3.42, 1.95, 27.02], [3.99, 9.01, 6.83], [2.02, 11.11, 7.54], [1.49, 7.06, 8.93], [4.78, 12.87, 8.13], [3.07, 9.74, 7.98], [2.28, 13.89, 8.68], [1.46, 12.34, 8.58], [1.93, 8.7, 8.99], [3.87, 10.43, 9.47], [1.43, 11.88, 10.29], [4.27, 13.8, 10.89], [3.62, 9.83, 11.06], [4.47, 8.3, 11.36], [0.34, 12.36, 11.52], [2.04, 9.54, 11.75], [1.15, 8.08, 11.95], [4.19, 11.13, 12.09], [1.3, 12.86, 12.88], [1.3, 7.54, 13.59], [4.19, 9.28, 14.38], [1.1, 12.38, 14.55], [1.91, 10.85, 14.84], [0.26, 7.95, 14.94], [4.37, 12.13, 15.04], [3.56, 10.6, 15.32], [1.73, 13.71, 15.5], [1.3, 8.36, 16.29], [3.76, 10.12, 17.0], [1.73, 11.85, 17.78], [1.1, 7.87, 17.96], [4.37, 13.42, 18.25], [2.73, 10.52, 18.34], [4.37, 7.62, 18.44], [1.1, 13.17, 18.73], [1.73, 9.2, 18.9], [3.76, 10.93, 19.69], [1.3, 12.69, 20.4], [1.7, 7.34, 21.14], [3.59, 10.45, 21.36], [4.38, 8.92, 21.68], [0.36, 13.05, 21.83], [1.94, 10.19, 21.87], [1.11, 8.67, 22.11], [4.26, 11.73, 22.33], [1.57, 13.26, 23.1], [1.33, 8.12, 23.76], [4.39, 9.88, 24.78], [1.42, 12.98, 24.8], [2.28, 11.65, 25.61], [0.43, 8.45, 25.21], [4.68, 12.72, 25.26], [4.0, 11.2, 25.84], [4.07, 7.27, 25.64], [1.33, 8.56, 26.64], [0.49, 5.71, 46.84], [2.95, 8.08, 46.93], [2.95, 8.08, 43.42], [0.49, 5.72, 43.4], [0.48, 5.71, 39.88], [2.95, 8.07, 39.88], [2.95, 8.07, 36.34], [0.48, 5.71, 36.34], [0.49, 5.74, 32.81], [2.94, 8.05, 32.28], [3.07, 7.89, 28.08], [0.69, 5.24, 28.32], [0.49, 0.99, 46.84], [2.95, 3.36, 46.93], [2.95, 3.35, 43.42], [0.49, 1.0, 43.4], [0.48, 0.99, 39.88], [2.95, 3.35, 39.88], [2.95, 3.35, 36.34], [0.48, 0.99, 36.34], [0.49, 0.93, 32.95], [2.95, 3.41, 32.86], [3.12, 3.05, 29.26], [0.58, 0.84, 29.74], [0.49, 10.43, 46.84], [2.95, 12.8, 46.93], [2.95, 12.8, 43.42], [0.49, 10.44, 43.4], [0.48, 10.43, 39.88], [2.95, 12.79, 39.88], [2.95, 12.79, 36.34], [0.48, 10.43, 36.34], [0.47, 10.48, 32.59], [2.94, 12.72, 32.95], [2.93, 13.65, 27.98], [4.73, 10.88, 28.26]], "relaxed_positions_A": [[1.52, 1.93, 6.83], [4.48, 4.03, 7.54], [3.96, 14.14, 8.93], [2.32, 5.78, 8.13], [0.6, 2.66, 7.98], [4.75, 6.81, 8.68], [3.93, 5.26, 8.58], [4.39, 1.62, 8.99], [1.4, 3.35, 9.47], [3.9, 4.8, 10.29], [1.8, 6.72, 10.89], [1.16, 2.75, 11.06], [2.0, 1.22, 11.36], [2.81, 5.28, 11.52], [4.5, 2.46, 11.75], [3.62, 1.0, 11.95], [1.73, 4.05, 12.09], [3.76, 5.78, 12.88], [3.76, 0.46, 13.59], [1.73, 2.19, 14.38], [3.56, 5.3, 14.55], [4.37, 3.77, 14.84], [2.73, 0.87, 14.94], [1.91, 5.05, 15.04], [1.1, 3.52, 15.32], [4.19, 6.62, 15.5], [3.76, 1.27, 16.29], [1.3, 3.04, 17.0], [4.19, 4.77, 17.78], [3.56, 0.79, 17.96], [1.91, 6.34, 18.25], [0.26, 3.44, 18.34], [1.91, 0.54, 18.44], [3.56, 6.09, 18.73], [4.19, 2.12, 18.9], [1.3, 3.85, 19.69], [3.76, 5.61, 20.4], [4.28, 0.28, 21.52], [1.12, 3.35, 21.36], [1.94, 1.85, 21.77], [2.69, 6.02, 21.7], [4.39, 3.13, 21.84], [3.59, 1.66, 22.34], [1.74, 4.68, 22.3], [3.74, 6.42, 23.04], [3.71, 1.49, 24.07], [1.45, 2.99, 25.11], [3.39, 5.99, 24.68], [4.15, 4.49, 25.16], [2.7, 1.81, 25.47], [1.71, 5.83, 25.12], [0.85, 4.46, 25.84], [1.83, 0.25, 25.69], [3.41, 1.98, 27.0], [3.99, 9.01, 6.83], [2.02, 11.11, 7.54], [1.49, 7.06, 8.93], [4.78, 12.87, 8.13], [3.07, 9.74, 7.98], [2.28, 13.89, 8.68], [1.46, 12.34, 8.58], [1.93, 8.7, 8.99], [3.87, 10.43, 9.47], [1.43, 11.88, 10.29], [4.27, 13.8, 10.89], [3.62, 9.83, 11.06], [4.47, 8.3, 11.36], [0.34, 12.36, 11.52], [2.04, 9.54, 11.75], [1.15, 8.08, 11.95], [4.19, 11.13, 12.09], [1.3, 12.86, 12.88], [1.3, 7.54, 13.59], [4.19, 9.28, 14.38], [1.1, 12.38, 14.55], [1.91, 10.85, 14.84], [0.26, 7.95, 14.94], [4.37, 12.13, 15.04], [3.56, 10.6, 15.32], [1.73, 13.71, 15.5], [1.3, 8.36, 16.29], [3.76, 10.12, 17.0], [1.73, 11.85, 17.78], [1.1, 7.87, 17.96], [4.37, 13.42, 18.25], [2.73, 10.52, 18.34], [4.37, 7.62, 18.44], [1.1, 13.17, 18.73], [1.73, 9.2, 18.9], [3.76, 10.93, 19.69], [1.3, 12.69, 20.4], [1.71, 7.34, 21.12], [3.58, 10.45, 21.36], [4.38, 8.92, 21.64], [0.36, 13.06, 21.83], [1.93, 10.19, 21.86], [1.11, 8.66, 22.1], [4.25, 11.74, 22.33], [1.58, 13.28, 23.08], [1.33, 8.11, 23.74], [4.4, 9.88, 24.73], [1.42, 12.98, 24.79], [2.29, 11.65, 25.57], [0.44, 8.46, 25.2], [4.67, 12.72, 25.21], [4.0, 11.18, 25.82], [4.08, 7.28, 25.64], [1.37, 8.57, 26.6], [0.52, 5.7, 46.85], [2.99, 8.06, 46.93], [2.98, 8.06, 43.42], [0.52, 5.7, 43.4], [0.52, 5.69, 39.88], [2.98, 8.05, 39.88], [2.98, 8.05, 36.34], [0.52, 5.69, 36.34], [0.52, 5.73, 32.83], [2.98, 8.03, 32.19], [3.08, 7.9, 28.09], [0.69, 5.23, 28.29], [0.52, 0.98, 46.85], [2.99, 3.34, 46.93], [2.98, 3.34, 43.42], [0.52, 0.98, 43.4], [0.52, 0.97, 39.88], [2.98, 3.33, 39.88], [2.98, 3.33, 36.34], [0.52, 0.97, 36.34], [0.52, 0.91, 32.95], [2.99, 3.4, 32.85], [3.11, 3.04, 29.27], [0.56, 0.83, 29.73], [0.52, 10.42, 46.85], [2.99, 12.78, 46.93], [2.98, 12.78, 43.42], [0.52, 10.42, 43.4], [0.52, 10.41, 39.88], [2.98, 12.77, 39.88], [2.98, 12.77, 36.34], [0.52, 10.41, 36.34], [0.51, 10.45, 32.66], [2.98, 12.7, 32.94], [2.91, 13.64, 27.97], [4.74, 10.91, 28.26]], "largest_force_eV_per_A": 0.065}, "notes_on_the_results": {"warnings": ["Alone, the slab of GeO₂ has states deep in its gap, as a face that isn't fully reconstructed does. Its bare levels, the dipole and the work may therefore be far from a real surface's, and so may the line-up where the crystals hardly bond.", "The joined cell has rearranged, moving an atom of Ba in BaTe by 1.6 Å, and another search could end elsewhere.", "Alone, the slab of GeO₂ has rearranged, moving an atom of O by 2.0 Å. Its bare levels are that slab's, and the work is measured against it.", "The method joins the film to the table's slab again only where under 0.5 J/m² of work is left, so this joined cell is the search's own, and may not be the lowest. A lower one would have a higher work, and could have another line-up and dipole.", "The comparison with measurements had each search's own bare slabs and joined cell, so it doesn't test a work that is found this way."]}, "run_times": ["structure search with the learned potential PET-MAD and D3 (144 atoms): 600 s on 16 vCPUs (AMD EPYC).", "r²SCAN+rVV10 potentials and edges of a bulk crystal in our DFT code, 2 runs (2 to 9 atoms): 4 to 9 s each on 16 vCPUs (AMD EPYC).", "HSE06 band edges of a bulk crystal in our DFT code, 2 runs (2 to 9 atoms): 9 s each on 16 vCPUs (AMD EPYC).", "r²SCAN+rVV10 relaxation of a slab in our DFT code, 3 runs (36 to 144 atoms): 44 to 1,672 s each on 16 vCPUs (AMD EPYC, Intel Xeon).", "r²SCAN+rVV10 single point of a slab in our DFT code, 3 runs (36 to 144 atoms): 26 to 204 s each on 16 vCPUs (AMD EPYC, Intel Xeon).", "r²SCAN+rVV10 single point of the table's slab in our DFT code (108 atoms): 56 s on 16 vCPUs (AMD EPYC).", "HSE06 band edges of GeO₂, at listed points and over the zone, in our DFT code (9 atoms): 12 s on 16 vCPUs (Intel Xeon).", "HSE06 band edges of BaTe, at listed points and over the zone, in our DFT code (2 atoms): 11 s on 16 vCPUs (AMD EPYC)."]}